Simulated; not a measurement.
{"series": "On bare rutile SnO₂(110), MF₅ hands one F to one Sn atom, while the rest of it bonds to an O atom", "what_changes": "the central atom M", "about": "These values are gathered from the members' own records, and the series may have further members that aren't given here. A pair of members is compared in the methods that have both. The methods disagree on it if two put it in opposite orders, each by more than any stated margin, and it's otherwise too close to tell if one is within that margin. Signs are counted likewise. A percentage is null where the mean size is within the margin. Agreement between methods doesn't show that they're right.", "quantities": [{"quantity": "the adsorption energy, in eV", "methods_and_checks": ["A model of a step in thermal atomic layer etching. Materials and reagents are varied systematically, so this pair needn't be a known or workable etch. A star marks what is bound to the surface. Each gas is the one written molecule, though some would condense or form dimers, as those of Al and Ga do strongly. Plane-wave PAW DFT on slabs in the DFT code, with no zero-point terms. A learned potential proposed the structures, r²SCAN+rVV10 converged them, and any other method is a single point on those. This sort of step hasn't been checked against measurements on surfaces. RPBE has no dispersion term, so can put a state that dispersion binds, as it does a large adsorbed molecule, far too high. The methods' agreement is therefore also counted without it. A search with twice the effort and another seed led DFT to a highest saddle or a product over 0.1 eV lower in 8 of 28 repeated cases (by up to 1.19 eV), and to another sort of outcome in 3. On bare oxides alone, it found a lower one in 4 of 7. Products in which the halogen has also taken the site of one of the surface's O weren't sought, so the series leave out the few that turned up. "], "members": [{"member": "Nb", "note": "O* + NbF₅ → O–NbF₄* + F*. The gas is bound as an adduct, by its Nb to the surface's O. A ligand has all but passed to the surface. The ligand lands beside the reacting atom. Its own record lists a doubt.", "r²SCAN+rVV10": -2.58, "HSE06-D3(BJ)": -2.35, "rev-vdW-DF2": -1.87, "RPBE": -0.5, "ωB97M-V": -2.63}, {"member": "P", "note": "O* + PF₅ → O–PF₄* + F*. The gas is bound as an adduct, by its P to the surface's O. A ligand has all but passed to the surface. Its own record lists a doubt.", "r²SCAN+rVV10": -1.83, "HSE06-D3(BJ)": -1.7, "rev-vdW-DF2": -1.38, "RPBE": -0.37, "ωB97M-V": -1.88}], "agreement": {"margin": 0.03, "all methods but RPBE": {"on_each_member's_sign": {"agree": 2, "disagree": 0}, "on_each_pair's_order": {"agree": 1, "disagree": 0}}, "all methods": {"on_each_member's_sign": {"agree": 2, "disagree": 0}, "on_each_pair's_order": {"agree": 1, "disagree": 0}}, "HSE06-D3(BJ) against r²SCAN+rVV10": {"on_each_member's_sign": {"agree": 2, "disagree": 0}, "on_each_pair's_order": {"agree": 1, "disagree": 0}, "mean_difference": 0.18, "mean_absolute_difference_as_percent_of_the_mean_size": 8.2, "mean_absolute_difference_in_changes_between_members_as_percent_of_their_mean_size": 13.3}, "rev-vdW-DF2 against r²SCAN+rVV10": {"on_each_member's_sign": {"agree": 2, "disagree": 0}, "on_each_pair's_order": {"agree": 1, "disagree": 0}, "mean_difference": 0.58, "mean_absolute_difference_as_percent_of_the_mean_size": 26.3, "mean_absolute_difference_in_changes_between_members_as_percent_of_their_mean_size": 34.7}, "ωB97M-V against r²SCAN+rVV10": {"on_each_member's_sign": {"agree": 2, "disagree": 0}, "on_each_pair's_order": {"agree": 1, "disagree": 0}, "mean_difference": -0.05, "mean_absolute_difference_as_percent_of_the_mean_size": 2.3, "mean_absolute_difference_in_changes_between_members_as_percent_of_their_mean_size": 0.0}, "RPBE against r²SCAN+rVV10": {"on_each_member's_sign": {"agree": 2, "disagree": 0}, "on_each_pair's_order": {"agree": 1, "disagree": 0}, "mean_difference": 1.77, "mean_absolute_difference_as_percent_of_the_mean_size": 80.3, "mean_absolute_difference_in_changes_between_members_as_percent_of_their_mean_size": 82.7}}}, {"quantity": "the reaction energy, in eV", "methods_and_checks": ["A model of a step in thermal atomic layer etching. Materials and reagents are varied systematically, so this pair needn't be a known or workable etch. A star marks what is bound to the surface. Each gas is the one written molecule, though some would condense or form dimers, as those of Al and Ga do strongly. Plane-wave PAW DFT on slabs in the DFT code, with no zero-point terms. A learned potential proposed the structures, r²SCAN+rVV10 converged them, and any other method is a single point on those. This sort of step hasn't been checked against measurements on surfaces. RPBE has no dispersion term, so can put a state that dispersion binds, as it does a large adsorbed molecule, far too high. The methods' agreement is therefore also counted without it. A search with twice the effort and another seed led DFT to a highest saddle or a product over 0.1 eV lower in 8 of 28 repeated cases (by up to 1.19 eV), and to another sort of outcome in 3. On bare oxides alone, it found a lower one in 4 of 7. Products in which the halogen has also taken the site of one of the surface's O weren't sought, so the series leave out the few that turned up. "], "members": [{"member": "Nb", "note": "O* + NbF₅ → O–NbF₄* + F*. The ligand lands beside the reacting atom. Its own record lists a doubt.", "r²SCAN+rVV10": -3.1, "HSE06-D3(BJ)": -2.91, "rev-vdW-DF2": -2.25, "RPBE": -0.73, "ωB97M-V": -3.13}, {"member": "P", "note": "O* + PF₅ → O–PF₄* + F*. Its own record lists a doubt.", "r²SCAN+rVV10": -1.82, "HSE06-D3(BJ)": -1.77, "rev-vdW-DF2": -1.41, "RPBE": -0.56, "ωB97M-V": -1.9}], "agreement": {"margin": 0.03, "all methods but RPBE": {"on_each_member's_sign": {"agree": 2, "disagree": 0}, "on_each_pair's_order": {"agree": 1, "disagree": 0}}, "all methods": {"on_each_member's_sign": {"agree": 2, "disagree": 0}, "on_each_pair's_order": {"agree": 1, "disagree": 0}}, "HSE06-D3(BJ) against r²SCAN+rVV10": {"on_each_member's_sign": {"agree": 2, "disagree": 0}, "on_each_pair's_order": {"agree": 1, "disagree": 0}, "mean_difference": 0.12, "mean_absolute_difference_as_percent_of_the_mean_size": 4.9, "mean_absolute_difference_in_changes_between_members_as_percent_of_their_mean_size": 10.9}, "rev-vdW-DF2 against r²SCAN+rVV10": {"on_each_member's_sign": {"agree": 2, "disagree": 0}, "on_each_pair's_order": {"agree": 1, "disagree": 0}, "mean_difference": 0.63, "mean_absolute_difference_as_percent_of_the_mean_size": 25.6, "mean_absolute_difference_in_changes_between_members_as_percent_of_their_mean_size": 34.4}, "ωB97M-V against r²SCAN+rVV10": {"on_each_member's_sign": {"agree": 2, "disagree": 0}, "on_each_pair's_order": {"agree": 1, "disagree": 0}, "mean_difference": -0.055, "mean_absolute_difference_as_percent_of_the_mean_size": 2.2, "mean_absolute_difference_in_changes_between_members_as_percent_of_their_mean_size": 3.9}, "RPBE against r²SCAN+rVV10": {"on_each_member's_sign": {"agree": 2, "disagree": 0}, "on_each_pair's_order": {"agree": 1, "disagree": 0}, "mean_difference": 1.81, "mean_absolute_difference_as_percent_of_the_mean_size": 73.8, "mean_absolute_difference_in_changes_between_members_as_percent_of_their_mean_size": 86.7}}}]}